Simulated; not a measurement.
{"formula": "BaAu11Si", "space_group": "C2/m", "property": "Bader charges", "method": {"name": "r²SCAN, with Bader's analysis of the density", "program": "our DFT code", "known_error": "In our tests on over 100 crystals, our DFT code's and VASP's mean charges of an element differed by 0.01 e in the median, and by about 0.3 e at most, in perchlorates, where our DFT code's match a calculation with all the electrons."}, "notes": ["Sites are numbered by element in the order of the structure's list, and are given only where an element's atoms differ by 0.05 e or more.", "A Bader charge is not an oxidation state: in a salt it's usually smaller, and in an alloy it also counts how the atoms share the space.", "Our own script averages the atoms' charges, and gives any maximum of the density on a bond between two like atoms of a non-metal or metalloid to those atoms.", "Electrons between the atoms, as in an electride, count as an atom's unless the density has a maximum there.", "The values leave out spin–orbit coupling."], "values": {"mean_charges_e": {"Ba": 1.41, "Au": -0.22, "Si": 0.97}, "charges_of_unlike_sites_e": {"Au1": -0.29, "Au2": -0.15, "Au3": -0.34, "Au4": -0.11}, "mean_basin_volumes_Å3": {"Ba": 23.7, "Au": 19.8, "Si": 12.0}}, "structure": {"cell": {"a": 5.527, "b": 13.224, "c": 7.153, "beta": 103.96}, "sites": [["Ba", "2a", 0, 0, 0], ["Au", "2c", 0, 0, 0.5], ["Au", "4e", 0.25, 0.25, 0], ["Au", "8j", 0.0637, 0.3913, 0.2375], ["Au", "8j", 0.12, 0.1837, 0.3479], ["Si", "2d", 0, 0.5, 0.5]], "relaxed_in": "r²SCAN", "starting_structure": "a guess, made by putting other elements into a known structure and scaling its cell"}, "ground_state": {"method": "r²SCAN", "program": "our DFT code", "energy_above_hull_meV_per_atom": 45, "magnetic_order": "none"}, "run_times": {"this_property": ["Our DFT code, r²SCAN single point with Bader charges (13 atoms, 375 k-points): 38 s on 16 vCPUs (Intel Xeon)."]}}